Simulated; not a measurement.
{"material": "amorphous Ge₃₂Si₁₄As₁₁Se₄₃", "family": "chalcogenide glasses", "design": {"Ge": 32, "As": 11, "Sb": 0, "Si": 14, "Ga": 0, "chalcogens": {"Se": 100}}, "nominal_atomic_percent": {"Ge": 32, "Si": 14, "As": 11, "Se": 43.0}, "method": "One small cell of this glass, which a learned potential quenched from the melt. r²SCAN-D3 in the DFT code relaxed the atoms without spin, in a cell whose volume the potential had set, and HSE06 was run on the result. A gap lies between a cell's highest filled and lowest empty levels at Γ. The gap without tail states leaves about four orbitals per hundred atoms out of each band. The formation energy is from the elements' crystals, with no correction. The quench is many orders of magnitude faster than any real melt's, and the glass has no hydrogen or pores, so a deposited film may be denser or lighter. This composition may crystallise or unmix when it is really melted. In tests r²SCAN-D3 lowered the potential's resting cells by 20 to 75 meV/atom, so the potential's structures are approximate.", "check_against_measurements": "None of these values has been checked against measurements.", "atoms_in_the_cell": {"As": 8, "Ge": 25, "Se": 33, "Si": 11}, "shows_crystalline_order": false, "formation_energy_ev_per_atom": -0.131, "r2scan_gap_ev": 0.499, "r2scan_gap_without_tail_states_ev": 1.355, "hse06_gap_ev": 0.764, "hse06_gap_without_tail_states_ev": 1.742, "relaxation": {"converged": true, "steps": 12, "energy_change_ev": -1.81, "largest_force_left_ev_per_angstrom": 0.06}, "structure_from_the_learned_potential": {"cubic_cell_side_angstrom": 12.835, "positions_angstrom": {"As": [[4.365, 9.801, 12.106], [6.76, 7.357, 10.824], [0.408, 0.923, 6.963], [7.227, 8.827, 7.057], [6.196, 5.619, 9.005], [2.266, 4.393, 8.565], [2.87, 10.027, 1.168], [8.228, 6.069, 1.607]], "Ge": [[11.739, 1.459, 12.641], [9.882, 10.785, 3.857], [0.076, 2.822, 1.786], [6.201, 7.415, 2.24], [3.954, 0.664, 8.522], [6.645, 6.199, 4.451], [2.28, 0.023, 0.316], [1.273, 1.578, 3.737], [6.15, 11.903, 11.977], [8.618, 6.967, 6.121], [5.65, 12.187, 7.139], [1.304, 11.576, 7.657], [4.045, 5.183, 10.148], [6.336, 8.688, 0.128], [12.002, 12.319, 3.486], [2.803, 10.375, 6.041], [2.478, 2.279, 7.266], [0.966, 3.151, 10.21], [3.488, 7.671, 10.81], [12.738, 12.371, 1.051], [8.56, 6.21, 12.019], [10.363, 8.606, 9.852], [7.895, 9.058, 9.426], [2.869, 8.162, 4.847], [2.374, 2.386, 12.112]], "Se": [[6.008, 9.511, 3.519], [9.566, 1.085, 0.825], [10.449, 8.501, 4.639], [6.726, 1.49, 6.509], [0.782, 10.548, 4.231], [9.789, 2.168, 4.531], [6.962, 0.165, 2.985], [6.252, 3.874, 3.939], [10.419, 6.59, 8.413], [3.79, 8.682, 8.56], [9.068, 11.679, 5.934], [4.487, 6.41, 5.739], [2.855, 2.999, 5.033], [11.279, 0.29, 10.401], [8.039, 10.444, 0.439], [12.185, 10.124, 7.702], [6.143, 2.68, 0.382], [5.463, 1.705, 10.106], [1.12, 8.188, 10.931], [4.129, 6.362, 1.6], [10.521, 7.501, 12.063], [8.795, 4.079, 10.983], [7.234, 11.321, 9.817], [10.702, 3.112, 8.015], [0.577, 7.339, 1.759], [11.913, 10.346, 0.099], [2.398, 12.084, 9.738], [12.33, 4.831, 11.089], [3.135, 0.657, 2.456], [11.107, 4.392, 2.066], [0.88, 7.206, 5.788], [4.142, 12.098, 5.186], [1.902, 4.06, 0.915]], "Si": [[10.565, 4.66, 9.664], [12.281, 1.734, 8.998], [8.103, 0.638, 4.924], [4.573, 3.235, 11.586], [7.705, 10.837, 2.712], [12.457, 9.099, 5.654], [7.362, 3.887, 1.96], [0.924, 8.999, 0.202], [5.429, 7.405, 7.635], [9.473, 2.798, 2.337], [2.703, 7.95, 2.409]]}}, "structure_relaxed_by_dft": {"cubic_cell_side_angstrom": 12.835, "positions_angstrom": {"As": [[4.275, 9.642, 12.159], [6.694, 7.372, 10.803], [0.287, 0.999, 6.934], [7.281, 8.716, 7.087], [6.16, 5.663, 9.046], [2.198, 4.459, 8.527], [2.905, 9.987, 1.278], [8.222, 5.995, 1.627]], "Ge": [[11.721, 1.174, 12.788], [10.079, 11.024, 3.813], [12.723, 2.983, 1.494], [6.432, 7.041, 2.885], [4.019, 0.646, 8.328], [6.605, 5.679, 5.016], [2.486, 12.765, 0.24], [1.13, 1.775, 3.43], [6.035, 11.691, 11.985], [8.806, 6.877, 6.325], [5.796, 12.061, 7.176], [1.246, 11.658, 7.579], [4.041, 5.091, 10.119], [6.231, 8.485, 0.32], [12.304, 12.522, 3.449], [2.717, 10.58, 5.855], [2.398, 2.306, 7.185], [0.966, 3.208, 10.222], [3.427, 7.658, 10.793], [0.136, 12.261, 1.02], [8.439, 6.154, 11.987], [10.546, 8.733, 10.014], [8.035, 9.025, 9.462], [2.878, 8.176, 4.963], [2.254, 2.337, 12.178]], "Se": [[6.308, 9.42, 3.422], [9.424, 1.228, 0.556], [10.571, 8.703, 4.41], [6.798, 1.472, 6.579], [0.909, 10.501, 4.088], [9.776, 2.11, 4.357], [6.916, 0.075, 3.02], [5.96, 3.664, 3.809], [10.553, 6.728, 8.429], [3.831, 8.827, 8.661], [9.156, 11.741, 5.895], [4.316, 6.389, 5.95], [2.277, 3.281, 4.964], [11.369, 0.33, 10.491], [8.069, 10.512, 0.291], [12.151, 10.194, 7.564], [6.26, 2.7, 0.144], [5.396, 1.817, 9.955], [1.082, 8.242, 11.033], [4.384, 6.429, 1.677], [10.306, 7.54, 12.132], [8.756, 4.107, 10.82], [7.112, 11.241, 9.874], [10.8, 3.201, 8.002], [0.714, 7.271, 1.964], [11.898, 10.204, 0.456], [2.423, 12.116, 9.597], [12.313, 4.852, 11.153], [3.051, 0.814, 2.479], [10.934, 4.429, 2.062], [0.823, 7.217, 5.772], [4.287, 12.036, 5.075], [1.783, 4.196, 0.817]], "Si": [[10.617, 4.746, 9.656], [12.295, 1.774, 9.043], [8.086, 0.656, 4.95], [4.425, 3.145, 11.57], [7.912, 10.883, 2.549], [12.499, 9.164, 5.541], [7.212, 3.866, 1.922], [0.951, 8.924, 0.368], [5.393, 7.467, 7.74], [9.318, 2.779, 2.204], [2.845, 7.917, 2.479]]}}, "run_times": ["a learned potential's quench at 0.5 K/ps in LAMMPS, 4 melts to a run, 4 runs (400 atoms): 4,654 to 4,736 s each on 4 vCPUs (Intel Xeon).", "a learned potential's quench of 6 small cells in LAMMPS (78 atoms): 239 s on 4 vCPUs (AMD EPYC).", "r²SCAN-D3 relaxation, 6 runs (77 to 82 atoms): 82 to 330 s each on 16 vCPUs (AMD EPYC, Intel Xeon).", "r²SCAN-D3 single point, 6 runs (77 to 82 atoms): 9 to 20 s each on 16 vCPUs (AMD EPYC, Intel Xeon).", "HSE06 single point, 6 runs (77 to 82 atoms): 37 to 69 s each on 16 vCPUs (Intel Xeon)."]}